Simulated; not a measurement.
{"title": "Ordered monolayers of R–OH (R = octyl) on bare AlN(10-10)", "method": "Plane-wave PAW DFT in VASP 6.6.1, at 0 K with no vibrations. rev-vdW-DF2 relaxed the structures, and r²SCAN+rVV10, optB88-vdW and BEEF-vdW are single points on those. The three vdW-DFs use VASP's recommended PAW datasets at 500 eV, and r²SCAN+rVV10 harder ones at 600 eV. The single points have real-space projectors, a dipole correction and on a metal a finer mesh of k-points than the relaxations. Smearing is Gaussian, of 0.15 eV on a metal and otherwise 0.03, and energies are extrapolated to none. At each density, rigid molecules with extended chains were packed from random starts, the learned potential PET-MAD-S with D3 relaxed and varied the best of those, and DFT relaxed the lowest few. The free molecule is the lowest of up to four conformers, with its chain extended. A second search on the potential began from the lowest arrangements of the heads and their protons that it had found with ethyl tails.", "known_errors": "This kind of calculation missed our marks against measured monolayers, each of which was compared at its measured density, or else at the one with the lowest energy per molecule. For 33 layers the change of work function was off by 0.5 to 0.6 eV (69 to 87%, by the functional), mostly too negative, which is about as poor as guessing one value. Only 8 of those were measured from a clean face, and there rev-vdW-DF2 was off by 0.4 eV (56%). The tilts of 22 were off by 23° (109%), mostly too large. The thicknesses of 13 were off by 18%, and the densities of 18 by 19%, both mostly too small. The energies are unchecked. A second, harder search of 55 random layers found a packing over 0.1 eV lower for 3 of them, by up to 0.3 eV (16%). It moved their changes of work function, which depend strongly on the packing, by about 0.14 eV (12%) on average, and by up to 1.6 eV. Finer k-points moved 16 layers' energies by at most 0.02 eV (0.3% on average). The layer is a perfect crystal with at most three molecules in its cell, on a flat face. So small a cell can space the heads unevenly, which overstates a layer's crowding. A real layer has disordered chains, domains and pinholes, and may rebuild the face, as thiolates do on Cu, Ag and Au by binding adatoms. The search started from the stated form of the head, with acidic protons free to move, so another form may be lower. No barrier to forming the layer, or to its falling apart, was calculated. The energies leave out the entropy that a gas loses on binding, and any solvent, so they don't by themselves say which density forms. ", "face": {"name": "bare AlN(10-10)", "made": "The slab was cut from the bulk crystal, with 4 bilayers and a bare, relaxed back. The lowest 2 are held. It keeps the lattice constants of r²SCAN+rVV10, and was relaxed again in each layer's own cell."}, "molecule": {"formula": "C₈H₁₈O", "smiles": "OCCCCCCCC", "R": "octyl"}, "equation": "R–OH → RO* + H*", "notation": "* marks what is on the face, and a negative energy is downhill from the clean face and the gas. The H* is on one of the face's anions. A tilt is from the face's normal, and the thickness runs from the clean face's highest atom to each molecule's highest, both other than H, and is averaged over the cell's molecules. The change of work function is that of the vacuum level over the face, against that under the slab. It leaves out band bending.", "layers": [{"molecules_per_nm²": 4.32, "area_per_molecule_Å²": 23.2, "molecules_in_the_cell": 2, "k_points": "2×4", "energy_of_the_equation_per_molecule_eV": {"rev-vdW-DF2": -3.71, "r²SCAN+rVV10": -3.91, "optB88-vdW": -4.08, "BEEF-vdW": -3.38}, "energy_per_area_in_rev-vdW-DF2_eV_per_nm²": -16.0, "change_of_work_function_eV": {"rev-vdW-DF2": -0.19, "r²SCAN+rVV10": -0.11, "optB88-vdW": -0.18, "BEEF-vdW": -0.04}, "tilt_of_each_tail_degrees": [44, 44], "thickness_Å": 9.0, "gauche_bonds_within_the_cell's_tails": 0, "each_molecule's_bonds_to_the_face_Å": ["O–Al 1.74", "O–Al 1.75"], "packings_relaxed_with_the_potential": 430, "DFT's_other_packings_above_it_eV_per_molecule": [0.09, 0.16]}, {"molecules_per_nm²": 3.24, "area_per_molecule_Å²": 30.9, "molecules_in_the_cell": 1, "k_points": "3×4", "energy_of_the_equation_per_molecule_eV": {"rev-vdW-DF2": -3.73, "r²SCAN+rVV10": -3.92, "optB88-vdW": -4.08, "BEEF-vdW": -3.48}, "energy_per_area_in_rev-vdW-DF2_eV_per_nm²": -12.1, "change_of_work_function_eV": {"rev-vdW-DF2": 0.08, "r²SCAN+rVV10": 0.14, "optB88-vdW": 0.09, "BEEF-vdW": 0.19}, "tilt_of_each_tail_degrees": [55], "thickness_Å": 7.5, "gauche_bonds_within_the_cell's_tails": 0, "each_molecule's_bonds_to_the_face_Å": ["O–Al 1.75"], "packings_relaxed_with_the_potential": 200, "DFT's_other_packings_above_it_eV_per_molecule": [0.02, 0.11]}, {"molecules_per_nm²": 2.59, "area_per_molecule_Å²": 38.6, "molecules_in_the_cell": 2, "k_points": "2×2", "energy_of_the_equation_per_molecule_eV": {"rev-vdW-DF2": -3.7, "r²SCAN+rVV10": -3.93, "optB88-vdW": -4.04, "BEEF-vdW": -3.39}, "energy_per_area_in_rev-vdW-DF2_eV_per_nm²": -9.6, "change_of_work_function_eV": {"rev-vdW-DF2": -0.36, "r²SCAN+rVV10": -0.32, "optB88-vdW": -0.35, "BEEF-vdW": -0.27}, "tilt_of_each_tail_degrees": [61, 71], "thickness_Å": 6.0, "gauche_bonds_within_the_cell's_tails": 0, "each_molecule's_bonds_to_the_face_Å": ["O–Al 1.75", "O–Al 1.74"], "packings_relaxed_with_the_potential": 418, "DFT's_other_packings_above_it_eV_per_molecule": [0.11, 0.19]}], "between_the_densities": {"molecules_per_nm²_with_the_lowest_energy_per_molecule": {"rev-vdW-DF2": 3.24, "r²SCAN+rVV10": 2.59, "optB88-vdW": 3.24, "BEEF-vdW": 3.24}, "one_density_is_within_0.05_eV_of_the_lowest_in_every_method": true, "energy_of_each_added_molecule_eV": {"from 2.59 to 3.24 per nm²": {"rev-vdW-DF2": -3.9, "r²SCAN+rVV10": -3.9, "optB88-vdW": -4.2, "BEEF-vdW": -3.8}, "from 3.24 to 4.32 per nm²": {"rev-vdW-DF2": -3.6, "r²SCAN+rVV10": -3.9, "optB88-vdW": -4.1, "BEEF-vdW": -3.1}}, "note": "An added molecule's energy is a small difference between two layers, which magnifies their errors several times."}, "structure_of_one_layer": {"molecules_per_nm²": 4.32, "cell_Å": [[8.213, 4.386, 0.0], [-2.343, 4.386, 0.0], [0.0, 0.0, 42.0]], "atoms_Å": ["Al 4.04 2.31 1.20 held", "N 3.22 3.86 1.00 held", "Al 4.31 5.10 1.76 held", "N 3.42 6.78 1.84 held", "Al 5.47 2.94 3.68 held", "N 4.58 4.61 3.64 held", "Al 5.67 5.85 4.51 held", "N 4.78 7.53 4.53 held", "Al 6.84 3.66 6.35", "N 5.94 5.34 6.33", "Al -1.17 2.21 7.22", "N -2.06 3.88 7.24", "Al -2.38 4.37 9.07", "N -0.88 1.68 9.02", "Al 0.17 2.90 10.00", "N -0.69 4.59 9.91", "Al 6.78 3.77 1.20 held", "N 5.96 5.32 1.00 held", "Al -1.16 2.18 1.76 held", "N -2.06 3.85 1.84 held", "Al -0.01 0.02 3.68 held", "N -0.90 1.68 3.64 held", "Al 0.20 2.93 4.51 held", "N -0.70 4.60 4.53 held", "Al 1.37 0.74 6.34", "N 0.48 2.42 6.33", "Al 1.56 3.66 7.26", "N 0.67 5.34 7.26", "Al 0.38 5.87 9.05", "N 1.83 3.15 9.08", "Al 2.94 4.38 9.97", "N 2.05 6.05 9.90", "Al 1.31 0.85 1.20 held", "N 0.48 2.39 1.00 held", "Al 1.58 3.64 1.76 held", "N 0.68 5.31 1.84 held", "Al 2.73 1.48 3.68 held", "N 1.84 3.15 3.64 held", "Al 2.93 4.39 4.51 held", "N 2.04 6.07 4.53 held", "Al 4.10 2.20 6.35", "N 3.20 3.87 6.34", "Al 4.29 5.12 7.22", "N 3.39 6.80 7.24", "Al 3.17 7.34 9.07", "N 4.58 4.60 9.03", "Al 5.63 5.95 9.73", "N 4.79 7.51 9.90", "O 8.39 6.60 11.60", "C 8.84 7.05 12.87", "C 9.85 6.07 13.47", "C 10.43 6.56 14.80", "C 11.45 5.60 15.41", "C 12.13 6.16 16.66", "C 13.17 5.22 17.27", "C 13.87 5.80 18.49", "C 14.90 4.85 19.11", "H 9.31 8.05 12.80", "H 7.96 7.14 13.55", "H 10.68 5.95 12.74", "H 9.37 5.08 13.59", "H 9.61 6.74 15.52", "H 10.91 7.55 14.64", "H 10.96 4.64 15.65", "H 12.22 5.36 14.65", "H 12.62 7.12 16.40", "H 11.37 6.40 17.42", "H 12.68 4.26 17.54", "H 13.92 4.96 16.50", "H 14.37 6.75 18.21", "H 13.11 6.07 19.25", "H 14.42 3.92 19.44", "H 15.67 4.58 18.37", "H 15.41 5.30 19.97", "O 0.97 8.27 11.60", "C 1.88 8.93 12.47", "C 2.91 7.98 13.05", "C 3.73 8.62 14.17", "C 4.74 7.67 14.80", "C 5.43 8.25 16.04", "C 6.42 7.30 16.70", "C 7.03 7.85 17.99", "C 8.02 6.89 18.64", "H 2.42 9.77 11.94", "H 1.32 9.43 13.28", "H 3.59 7.63 12.25", "H 2.38 7.09 13.44", "H 3.04 8.98 14.96", "H 4.25 9.52 13.79", "H 4.24 6.73 15.08", "H 5.51 7.39 14.04", "H 5.94 9.20 15.77", "H 4.65 8.53 16.78", "H 5.91 6.33 16.91", "H 7.23 7.05 15.98", "H 7.52 8.81 17.78", "H 6.21 8.07 18.70", "H 7.54 5.93 18.91", "H 8.85 6.65 17.95", "H 8.47 7.31 19.55", "H -0.94 4.93 10.86", "H 1.87 6.42 10.85"]}, "run_times": ["rev-vdW-DF2 relaxation of a molecule in VASP, with the learned potential PET-MAD-S choosing the steps, 2 runs (27 atoms): 233 to 370 s each on 32 vCPUs (AMD EPYC).", "single points of a molecule in VASP, in rev-vdW-DF2, optB88-vdW, BEEF-vdW (27 atoms): 374 s on 32 vCPUs (AMD EPYC).", "single points of a molecule in VASP, in r²SCAN+rVV10 (27 atoms): 314 s on 32 vCPUs (Intel Xeon).", "search over packings with the learned potential PET-MAD-S and D3, 12 runs (66 to 134 atoms): 395 to 1,015 s each on 32 vCPUs (AMD EPYC, Intel Xeon).", "rev-vdW-DF2 relaxation in VASP, with the learned potential PET-MAD-S choosing the steps, 12 runs (59 to 134 atoms): 178 to 1,263 s each on 32 vCPUs (AMD EPYC, Intel Xeon).", "rev-vdW-DF2 relaxation in VASP, with the learned potential PET-MAD-S choosing the steps, 6 runs (32 to 48 atoms): 236 to 646 s each on 16 vCPUs (AMD EPYC).", "single points in VASP, in rev-vdW-DF2, optB88-vdW, BEEF-vdW, 4 runs (59 to 134 atoms): 268 to 1,210 s each on 32 vCPUs (AMD EPYC, Intel Xeon).", "single points in VASP, in r²SCAN+rVV10, 6 runs (32 to 134 atoms): 394 to 1,786 s each on 32 vCPUs (AMD EPYC).", "single points in VASP, in rev-vdW-DF2, with spin, 3 runs (59 to 134 atoms): 322 to 880 s each on 32 vCPUs (AMD EPYC, Intel Xeon).", "single points in VASP, in rev-vdW-DF2, optB88-vdW, BEEF-vdW, 2 runs (32 to 48 atoms): 623 to 674 s each on 16 vCPUs (AMD EPYC).", "search over packings with the learned potential PET-MAD-S and D3, 6 runs (41 to 59 atoms): 140 to 359 s each on 16 vCPUs (AMD EPYC)."]}